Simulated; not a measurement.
{"formula": "BaCa2MoN4", "space_group": "Pbca", "property": "Bader charges", "method": {"name": "r²SCAN, with Bader's analysis of the density", "program": "our DFT code", "known_error": "In our tests on over 100 crystals, our DFT code's and VASP's mean charges of an element differed by 0.01 e in the median, and by about 0.3 e at most, in perchlorates, where our DFT code's match a calculation with all the electrons."}, "notes": ["A Bader charge is not an oxidation state: in a salt it's usually smaller, and in an alloy it also counts how the atoms share the space.", "Our own script averages the atoms' charges, and gives any maximum of the density on a bond between two like atoms of a non-metal or metalloid to those atoms.", "The remaining notes are on the crystal's structure and ground state.", "The gap in r²SCAN is typically 20 to 30% too narrow, by our tests."], "structure": {"cell": {"a": 9.338, "b": 11.637, "c": 10.198}, "sites": [["Ba", "8c", 0.1813, 0.1217, 0.2384], ["Ca", "8c", 0.0326, 0.1034, 0.6224], ["Ca", "8c", 0.1238, 0.6322, 0.5391], ["Mo", "8c", 0.1985, 0.1114, 0.9023], ["N", "8c", 0.0595, 0.009, 0.8444], ["N", "8c", 0.1115, 0.2314, 0.9944], ["N", "8c", 0.1789, 0.528, 0.01], ["N", "8c", 0.1988, 0.6669, 0.7604]], "relaxed_in": "r²SCAN", "starting_structure": "a guess, made by putting other elements into another crystal's structure, and relaxing or resizing it with learned potentials"}, "values": {"mean_charges_e": {"Ba": 1.43, "Ca": 1.5, "Mo": 2.05, "N": -1.62}, "mean_basin_volumes_Å3": {"Ba": 25.8, "Ca": 13.1, "Mo": 11.6, "N": 18.7}}, "ground_state": {"method": "r²SCAN", "program": "our DFT code", "energy_above_hull_meV_per_atom": 0, "magnetic_order": "none"}, "run_times": {"this_property": ["Our DFT code, r²SCAN single point with Bader charges (64 atoms, 36 k-points): 62 s on 16 vCPUs (Intel Xeon)."]}}